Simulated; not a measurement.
{"material": "Pnma NiSi(111) on I4/mmm Ba₂PbO₄(001)", "family": "metals on semiconductors and insulators", "design": {"substrate": "Ba2PbO4", "film": "NiSi", "fit": 1}, "method": "One abrupt interface between two stoichiometric slabs in vacuum, at 0 K, with the film strained to the substrate. Indices are on the axes of each space group's standard setting. Each crystal was relaxed beforehand in r²SCAN+rVV10 in VASP. The learned potential PET-MAD ranked its faces and endings, and with D3 chose the arrangement, and but for magnetic metals and some other magnets set the film's thinning and inner displacements and each slab's far face, which DFT holds as they are. r²SCAN+rVV10 in our DFT code (PAW, 480 eV, dipole correction) relaxed up to 6 Å on each side of the interface, and the same atoms of each slab alone, for up to three pairs of endings. The values are those of the pair with the highest work of separation less the cost of its two cuts, which is the potential's less what the bare slabs gain in DFT. Band edges are those of the unstrained bulk crystals in HSE06, plus any spin–orbit shift from r²SCAN in VASP, lined up by the atoms' potentials in each slab's middle, and followed to the interface along any field there.", "check_against_measurements": {"summary": "The barriers were compared with published measurements on 249 pairs, whatever face was measured and with a pair's two barriers related by its measured gap, and were 0.45 eV off for electrons and 0.53 for holes (root mean square), with the largest misses on wide gaps. Their differences between two substrates under one metal beat predicting none, though for electrons only narrowly without the gaps of over 5 eV, but those between two metals on one substrate didn't: they were 0.44 eV off against 0.38, though 70% of those measured at 0.2 eV or more had the right sign. The works were compared with those of 62 pairs, mostly from liquid drops on ceramics or glass and then raised by 28% (the median by which the solid metals' calculated surface energies exceed their liquids' measured surface tensions), and were 0.76 J/m² too high on average, most of all on nitrides, SiC and diamond, and their differences were worse than predicting none (1.04 against 0.54 J/m²). The dipole is unchecked. Where two metals' barriers were calculated to differ by 0.65 eV or more, the measured difference was typically a third of that, so a ranking of metals is the calculation's, and may not hold in real contacts. The 25 electron barriers that were calculated at 0.6 eV or less, with 1.5 eV or more for holes, were 0.5 eV too low on average. About a fifth of the library was added after this comparison: most of its magnets, ordered alloys and semimetals, every crystal of over 24 atoms, and those with Pr, Nd or a noble gas. Eleven electron barriers with those metals, seven of them Cr's, were then 0.77 eV off, or 0.43 without Cr on BN, which was 2.2 eV too low. Three more were stopped unfinished.", "properties": {"electron barrier": {"bar": "missed, with an error in a change of substrate of 0.63 eV, against a bar of 0.40 and 1.31 for predicting no change", "least_change_taken_as_resolved": "0.65 eV"}, "hole barrier": {"bar": "missed, with an error in a change of substrate of 0.80 eV, against a bar of 0.40 and 1.71 for predicting no change", "least_change_taken_as_resolved": "0.8 eV"}}, "failed": {"a barrier's change between two metals on one substrate": "an error of 0.44 eV, against a bar of 0.40 and 0.38 for predicting no change", "work of separation": "an error in a change of 1.04 J/m², against a bar of 0.45 and 0.54 for predicting no change"}}, "known_limit": "Against measurements of liquid metals on crystals with a gap, this method's works of separation did worse than predicting no change. They are those of ideal, clean faces, and can be many times the measured ones, above all on diamond, SiC and nitrides. Our DFT code often warns that a k-mesh, which is shifted off Γ, lacks the crystal's symmetry. For 107 bulk crystals with that warning, the HSE06 gaps were within 0.1 eV of VASP's. Its effect on the slabs is untested.", "warnings": ["Nothing tests how far the two crystals would react in time, or whether this interface could be grown. Other faces, endings or oxygen contents can give very different values."], "caution": "Some of these results are doubtful; see the notes after them.", "substrate": {"formula": "Ba2PbO4", "space_group": "I4/mmm", "lattice_lengths_A": [4.31, 4.31, 13.245], "face": "(001)", "cells_in_the_ending": 1, "outer_planes_before_relaxing": "BaO, PbO₂ at 2.2 Å", "on_the_relaxed_bare_face": "each element's outermost atom lies at a depth of 0.0 Å for O, 0.2 Å for Ba and 2.1 Å for Pb", "hse06_gap_eV": 2.41, "r2scan_rvv10_gap_without_spin_orbit_coupling_eV": 1.74, "spin_orbit_coupling_included": true, "bare_ionisation_energy_eV": 4.82, "bare_electron_affinity_eV": 2.41}, "film": {"formula": "NiSi", "space_group": "Pnma", "lattice_lengths_A": [5.109, 3.329, 5.567], "face": "(111)", "cells_in_the_ending": 1, "outer_planes_before_relaxing": "Ni, NiSi at 0.8 Å, NiSi₂ at 1.2 Å, Si at 1.5 Å (the cut goes through a plane of Ni₂, and leaves it partly filled, with Ni)", "on_the_relaxed_bare_face": "each element's outermost atom lies at a depth of 0.0 Å for Ni and 0.3 Å for Si", "note": "The lattice lengths are the unstrained crystal's, and the bare levels the strained film's.", "bare_work_function_eV": 4.79}, "fit": "3 cells of NiSi(111) on 6 of Ba₂PbO₄(001), with [1-10] along [1-10], in 111.5 Å² and 246 atoms; the film is strained by +1.0% and −3.1% in the plane and +1.0% along its normal", "values": {"electron_barrier_eV": -0.16, "hole_barrier_eV": 2.57, "work_of_separation_J_per_m2": 1.82, "shortest_distance_across_A": 1.62, "interface_dipole_eV": 2.55}, "standard_errors": {"electron_barrier_eV": 0.2, "hole_barrier_eV": 0.2, "interface_dipole_eV": 0.2}, "definitions": {"electron_barrier_eV": "The substrate's conduction edge less the Fermi level.", "hole_barrier_eV": "The Fermi level less the substrate's valence edge.", "work_of_separation_J_per_m2": "The energy to part the interface into two relaxed slabs, with the film still strained.", "shortest_distance_across_A": "The shortest distance between an atom of the substrate and one of the film.", "interface_dipole_eV": "How far joining raises the film's levels against the substrate's, from where a common vacuum level puts them.", "standard_errors": "Rough allowances for tied endings, a field in a slab, charge in r²SCAN's bands or a semimetal's gap on the k-mesh. They aren't statistical, and leave out the method's own error."}, "search": ["the learned potential PET-MAD, with D3's dispersion, relaxed 30 placings of 3 pairs of endings, and has a work of separation of 2.08 J/m² for this one", "Ba₂PbO₄ ends, before relaxing and in one cell of its face, in BaO, PbO₂ at 2.2 Å", "NiSi ends, before relaxing and in one cell of its face, in Ni, NiSi at 0.8 Å, NiSi₂ at 1.2 Å, Si at 1.5 Å (the cut goes through a plane of Ni₂, and leaves it partly filled, with Ni)"], "other_endings": ["in the same DFT with NiSi ending in NiSi, NiSi₂ at 0.4 Å, Si at 0.8 Å, Ni₂ at 1.6 Å, which ranks 0.18 J/m² behind: electron barrier −0.09 eV, hole barrier 2.50 eV, dipole +2.56 eV and work of separation 1.74 J/m², with a bare work function of 4.87 eV for NiSi and Si–O nearest across (its joined cell's furthest atom, of Ni, moved 1.47 Å; less sure, for charge in r²SCAN's own bands, a negative barrier, a rearranged joined cell and the start of a reaction or of mixing)", "in the same DFT with NiSi ending in Ni₂, NiSi at 1.1 Å, NiSi₂ at 1.4 Å, Si at 1.8 Å, which ranks 0.35 J/m² behind: electron barrier 0.09 eV, hole barrier 2.32 eV, dipole +2.01 eV and work of separation 1.55 J/m², with a bare work function of 4.50 eV for NiSi and Si–O nearest across (its joined cell's furthest atom, of O, moved 1.95 Å; less sure, for charge in r²SCAN's own bands, a rearranged joined cell and the start of a reaction or of mixing)"], "bonding": "shortest distance across 1.62 Å (Si–O, the film's atom first); contacts within 1.17 times their covalent radii and 0.7 Å of both atoms' shortest: Si–O 3.6 per nm² at 1.62–1.67 Å, Ni–O 1.8 per nm² at 1.87–2.03 Å, Si–Ba 4.5 per nm² at 3.13–3.58 Å, Ni–Ba 4.5 per nm² at 3.38–3.84 Å", "structure": {"cell_A": [[4.31, 4.31, 0.0], [-12.931, 12.931, 0.0], [0.0, 0.0, 44.8]], "symbols": "O Ba Pb O O Ba O O Ba Pb O O Ba O O Ba Pb O O Ba O O Ba Pb O O Ba O O Ba Pb O O Ba O O Ba Pb O O Ba O O Ba Pb O O Ba O O Ba Pb O O Ba O O Ba Pb O O Ba O O Ba Pb O O Ba O O Ba Pb O O Ba O O Ba Pb O O Ba O O Ba Pb O O Ba O O Ba Pb O O Ba O O Ba Pb O O Ba O O Ba Pb O O Ba O O Ba Pb O O Ba O O Ba Pb O O Ba O Ni Si Ni Si Si Ni Si Ni Ni Si Ni Si Si Ni Si Ni Ni Si Ni Si Si Ni Si Ni Ni Si Ni Si Si Ni Si Ni Ni Si Ni Si Si Ni Si Ni Ni Si Ni Si Si Ni Si Ni Ni Si Ni Si Si Ni Si Ni Ni Si Ni Si Si Ni Si Ni Ni Si Ni Si Si Ni Si Ni Ni Si Ni Si Si Ni Si Ni Ni Si Ni Si Si Ni Si Ni Ni Si Ni Si Si Ni Si Ni Ni Si Ni Si Si Ni Si Ni Ni Si Ni Si Si Ni Si Ni Ni Si Ni Si Si Ni Si Ni", "substrate_atoms": 126, "positions_from_the_learned_potential_A": [[-4.32, 12.93, 6.68], [-6.47, 10.77, 6.9], [-4.31, 12.93, 8.81], [-6.47, 12.93, 8.8], [-4.32, 10.78, 8.8], [-6.47, 10.77, 10.73], [-8.62, 8.63, 10.96], [-6.47, 10.78, 13.26], [-4.31, 12.93, 13.51], [-6.47, 10.78, 15.42], [-4.31, 10.78, 15.42], [-6.47, 12.93, 15.42], [-8.62, 8.62, 17.34], [-6.47, 10.78, 17.58], [-4.37, 12.93, 19.93], [-6.5, 10.78, 20.1], [-4.35, 12.92, 22.09], [-6.49, 8.66, 22.4], [-8.69, 10.76, 22.41], [-6.52, 10.72, 24.24], [-8.24, 8.43, 25.28], [-8.63, 12.93, 6.68], [-6.47, 15.08, 6.9], [-8.62, 12.93, 8.81], [-10.78, 12.93, 8.8], [-8.63, 10.78, 8.8], [-6.47, 15.08, 10.73], [-8.62, 12.94, 10.96], [-10.78, 10.78, 13.26], [-8.62, 12.93, 13.51], [-6.47, 15.09, 15.42], [-8.62, 10.78, 15.42], [-10.78, 12.93, 15.42], [-8.62, 12.93, 17.34], [-6.47, 15.09, 17.58], [-8.28, 12.78, 19.91], [-6.47, 14.96, 20.07], [-8.65, 12.88, 22.07], [-6.53, 12.88, 22.55], [-8.7, 15.04, 22.03], [-6.71, 15.22, 23.95], [-9.12, 12.99, 24.39], [-0.01, 8.62, 6.68], [-2.16, 6.46, 6.9], [-0.0, 8.62, 8.81], [-2.16, 8.62, 8.8], [-0.01, 6.47, 8.8], [-2.16, 6.46, 10.73], [-4.31, 4.32, 10.96], [-2.16, 6.47, 13.26], [-0.0, 8.62, 13.51], [-2.16, 6.47, 15.42], [-0.0, 6.47, 15.42], [-2.16, 8.62, 15.42], [-4.31, 4.31, 17.34], [-2.16, 6.47, 17.58], [-4.15, 4.41, 19.91], [-2.18, 6.48, 20.08], [-4.25, 4.34, 22.1], [-2.09, 4.35, 22.48], [-4.22, 6.49, 22.45], [-2.08, 6.53, 24.17], [-0.17, 8.66, 24.7], [-4.32, 8.62, 6.68], [-2.16, 10.77, 6.9], [-4.31, 8.62, 8.81], [-6.47, 8.62, 8.8], [-4.32, 6.47, 8.8], [-2.16, 10.77, 10.73], [-4.31, 8.63, 10.96], [-6.47, 6.47, 13.26], [-4.31, 8.62, 13.51], [-2.16, 10.78, 15.42], [-4.31, 6.47, 15.42], [-6.47, 8.62, 15.42], [-4.31, 8.62, 17.34], [-2.16, 10.78, 17.58], [-4.41, 8.5, 19.9], [-6.4, 6.5, 20.11], [-4.3, 8.64, 22.05], [-2.1, 8.66, 22.16], [-4.32, 10.79, 22.4], [-6.42, 6.54, 24.19], [-3.8, 9.22, 25.25], [4.3, 4.31, 6.68], [-10.78, 15.08, 6.9], [4.31, 4.31, 8.81], [2.15, 4.31, 8.8], [-8.63, 15.09, 8.8], [2.15, 2.15, 10.73], [-0.0, 0.01, 10.96], [2.16, 2.16, 13.26], [4.31, 4.31, 13.51], [2.16, 2.16, 15.42], [-8.62, 15.09, 15.42], [2.16, 4.31, 15.42], [0.0, 0.0, 17.34], [2.16, 2.16, 17.58], [4.01, 4.32, 19.86], [2.17, 2.19, 20.1], [4.3, 4.32, 21.97], [-10.78, 12.85, 21.68], [0.0, 2.21, 21.97], [-10.8, 15.0, 24.06], [-12.71, 13.06, 24.06], [-0.01, 4.31, 6.68], [2.15, 6.46, 6.9], [-0.0, 4.31, 8.81], [-2.16, 4.31, 8.8], [-0.01, 2.16, 8.8], [2.15, 6.46, 10.73], [-0.0, 4.32, 10.96], [-2.16, 2.16, 13.26], [-0.0, 4.31, 13.51], [2.16, 6.47, 15.42], [-0.0, 2.16, 15.42], [-2.16, 4.31, 15.42], [0.0, 4.31, 17.34], [2.16, 6.47, 17.58], [-0.05, 4.61, 19.86], [-2.17, 2.17, 20.06], [0.01, 4.39, 21.97], [2.13, 4.3, 22.32], [0.08, 6.49, 22.5], [-1.91, 2.1, 24.06], [-0.35, 4.1, 25.39], [-7.94, 8.34, 38.12], [-6.15, 9.63, 37.8], [-5.97, 11.91, 37.48], [-5.36, 6.29, 37.45], [-2.18, 8.45, 37.56], [-4.35, 8.41, 37.17], [-3.99, 10.68, 37.05], [-6.58, 7.8, 36.22], [-7.56, 10.25, 36.02], [-5.81, 11.68, 35.27], [-2.7, 8.22, 35.09], [-4.91, 8.52, 34.91], [-5.91, 6.03, 34.86], [-3.82, 10.63, 34.69], [-7.91, 8.61, 34.49], [-6.16, 10.05, 33.76], [-4.22, 6.77, 33.48], [-2.48, 8.19, 32.79], [-2.25, 10.48, 32.57], [-4.46, 10.75, 32.41], [-5.47, 8.31, 32.35], [-7.68, 8.57, 32.2], [-4.58, 5.11, 31.98], [-5.7, 12.27, 31.26], [-3.82, 8.97, 31.03], [-2.1, 10.41, 30.23], [-6.15, 8.39, 30.06], [-8.34, 8.63, 29.86], [-5.0, 10.49, 29.81], [-4.4, 5.02, 29.72], [-4.23, 7.25, 29.49], [-2.59, 8.69, 28.88], [-3.41, 11.28, 28.34], [-5.91, 8.25, 27.71], [-5.75, 10.59, 27.58], [-4.47, 4.48, 26.31], [-4.55, 12.44, 26.72], [-3.88, 7.17, 27.29], [-3.78, 9.44, 26.86], [-5.75, 5.84, 27.51], [-0.76, 6.9, 38.12], [-3.28, 3.88, 37.8], [-3.09, 6.17, 37.48], [1.82, 4.86, 37.45], [0.69, 2.7, 37.56], [-1.47, 2.67, 37.17], [-1.12, 4.94, 37.05], [0.6, 6.36, 36.22], [-0.37, 8.82, 36.02], [-2.93, 5.93, 35.27], [0.18, 2.48, 35.09], [-2.04, 2.78, 34.91], [1.28, 4.6, 34.86], [-0.94, 4.88, 34.69], [-0.72, 7.17, 34.49], [-3.28, 4.3, 33.76], [2.96, 5.33, 33.48], [0.4, 2.45, 32.79], [0.62, 4.73, 32.57], [-1.58, 5.0, 32.41], [1.71, 6.87, 32.35], [-0.5, 7.14, 32.2], [2.6, 3.67, 31.98], [-2.83, 6.54, 31.27], [-0.89, 3.28, 31.01], [0.87, 4.73, 30.27], [1.08, 7.01, 30.03], [-1.16, 7.26, 29.91], [-2.16, 4.8, 29.85], [2.89, 3.69, 29.67], [-1.22, 1.66, 29.52], [0.53, 3.11, 28.72], [-0.47, 5.53, 28.51], [1.28, 6.92, 27.68], [-2.73, 4.91, 27.58], [2.4, 3.57, 27.29], [-1.65, 7.18, 27.44], [-1.03, 1.46, 27.32], [-0.87, 3.8, 26.95], [1.0, 5.05, 26.48], [-10.82, 14.09, 38.12], [-9.03, 15.37, 37.8], [-0.22, 0.42, 37.48], [-8.24, 12.04, 37.45], [-9.37, 9.89, 37.56], [-7.22, 14.16, 37.17], [-11.18, 12.12, 37.05], [-9.45, 13.54, 36.22], [2.5, 3.07, 36.02], [-0.06, 0.19, 35.27], [-5.57, 13.97, 35.09], [-7.78, 14.27, 34.91], [-8.78, 11.78, 34.86], [-11.0, 12.06, 34.69], [-10.78, 14.35, 34.49], [-9.03, 15.79, 33.76], [-7.1, 12.51, 33.48], [-5.35, 13.94, 32.79], [-9.44, 11.91, 32.57], [-11.64, 12.18, 32.41], [-8.35, 14.05, 32.35], [-10.55, 14.32, 32.2], [-7.46, 10.86, 31.98], [0.08, 0.79, 31.26], [-6.64, 14.75, 31.03], [-9.2, 11.91, 30.31], [-8.94, 14.19, 30.06], [-11.16, 14.51, 29.9], [-7.8, 16.3, 29.81], [-7.23, 10.78, 29.73], [-6.97, 13.1, 29.46], [-9.52, 10.24, 28.85], [-10.38, 12.79, 28.49], [-8.65, 14.22, 27.71], [-8.32, 16.46, 27.56], [-7.94, 11.26, 27.55], [1.25, 1.36, 27.35], [-6.63, 13.1, 27.23], [-10.63, 11.05, 27.05], [-9.11, 12.62, 26.19]], "relaxed_positions_A": [[-4.32, 12.93, 6.68], [-6.47, 10.77, 6.9], [-4.31, 12.93, 8.81], [-6.47, 12.93, 8.8], [-4.32, 10.78, 8.8], [-6.47, 10.77, 10.73], [-8.62, 8.63, 10.96], [-6.47, 10.78, 13.26], [-4.31, 12.93, 13.51], [-6.47, 10.78, 15.42], [-4.31, 10.78, 15.42], [-6.47, 12.93, 15.42], [-8.62, 8.62, 17.34], [-6.47, 10.78, 17.58], [-4.35, 12.92, 19.91], [-6.49, 10.78, 20.16], [-4.34, 12.92, 22.09], [-6.49, 8.66, 22.39], [-8.65, 10.76, 22.32], [-6.48, 10.74, 24.22], [-8.3, 8.35, 25.24], [-8.63, 12.93, 6.68], [-6.47, 15.08, 6.9], [-8.62, 12.93, 8.81], [-10.78, 12.93, 8.8], [-8.63, 10.78, 8.8], [-6.47, 15.08, 10.73], [-8.62, 12.94, 10.96], [-10.78, 10.78, 13.26], [-8.62, 12.93, 13.51], [-6.47, 15.09, 15.42], [-8.62, 10.78, 15.42], [-10.78, 12.93, 15.42], [-8.62, 12.93, 17.34], [-6.47, 15.09, 17.58], [-8.26, 12.81, 19.89], [-6.46, 14.93, 20.1], [-8.65, 12.89, 22.06], [-6.51, 12.87, 22.48], [-8.69, 15.05, 22.02], [-6.68, 15.25, 23.92], [-9.16, 12.94, 24.36], [-0.01, 8.62, 6.68], [-2.16, 6.46, 6.9], [-0.0, 8.62, 8.81], [-2.16, 8.62, 8.8], [-0.01, 6.47, 8.8], [-2.16, 6.46, 10.73], [-4.31, 4.32, 10.96], [-2.16, 6.47, 13.26], [0.0, 8.62, 13.51], [-2.16, 6.47, 15.42], [0.0, 6.47, 15.42], [-2.16, 8.62, 15.42], [-4.31, 4.31, 17.34], [-2.16, 6.47, 17.58], [-4.21, 4.4, 19.9], [-2.18, 6.47, 20.13], [-4.27, 4.33, 22.1], [-2.14, 4.36, 22.39], [-4.24, 6.47, 22.37], [-2.09, 6.51, 24.14], [-0.15, 8.75, 24.69], [-4.32, 8.62, 6.68], [-2.16, 10.77, 6.9], [-4.31, 8.62, 8.81], [-6.47, 8.62, 8.8], [-4.32, 6.47, 8.8], [-2.16, 10.77, 10.73], [-4.31, 8.63, 10.96], [-6.47, 6.47, 13.26], [-4.31, 8.62, 13.51], [-2.16, 10.78, 15.42], [-4.31, 6.47, 15.42], [-6.47, 8.62, 15.42], [-4.31, 8.62, 17.34], [-2.16, 10.78, 17.58], [-4.4, 8.52, 19.89], [-6.41, 6.5, 20.16], [-4.3, 8.64, 22.06], [-2.1, 8.63, 22.18], [-4.32, 10.8, 22.33], [-6.43, 6.54, 24.18], [-3.81, 9.22, 25.23], [4.3, 4.31, 6.68], [-10.78, 15.08, 6.9], [4.31, 4.31, 8.81], [2.15, 4.31, 8.8], [-8.63, 15.09, 8.8], [2.15, 2.15, 10.73], [-0.0, 0.01, 10.96], [2.16, 2.16, 13.26], [4.31, 4.31, 13.51], [2.16, 2.16, 15.42], [-8.62, 15.09, 15.42], [2.16, 4.31, 15.42], [0.0, 0.0, 17.34], [2.16, 2.16, 17.58], [4.0, 4.3, 19.82], [2.17, 2.22, 20.13], [4.32, 4.32, 21.94], [-10.77, 12.85, 21.63], [-0.0, 2.19, 21.92], [-10.78, 15.01, 24.07], [-12.67, 13.07, 24.03], [-0.01, 4.31, 6.68], [2.15, 6.46, 6.9], [-0.0, 4.31, 8.81], [-2.16, 4.31, 8.8], [-0.01, 2.16, 8.8], [2.15, 6.46, 10.73], [-0.0, 4.32, 10.96], [-2.16, 2.16, 13.26], [0.0, 4.31, 13.51], [2.16, 6.47, 15.42], [0.0, 2.16, 15.42], [-2.16, 4.31, 15.42], [0.0, 4.31, 17.34], [2.16, 6.47, 17.58], [-0.03, 4.61, 19.87], [-2.19, 2.15, 20.1], [0.02, 4.37, 22.01], [2.17, 4.31, 22.26], [0.07, 6.52, 22.47], [-1.88, 2.08, 24.03], [-0.38, 4.05, 25.38], [-7.97, 8.36, 38.13], [-6.18, 9.65, 37.81], [-5.99, 11.93, 37.49], [-5.39, 6.31, 37.46], [-2.21, 8.47, 37.57], [-4.37, 8.43, 37.18], [-4.02, 10.7, 37.06], [-6.61, 7.81, 36.23], [-7.58, 10.27, 36.03], [-5.83, 11.7, 35.28], [-2.72, 8.24, 35.09], [-4.94, 8.54, 34.92], [-5.93, 6.05, 34.87], [-3.84, 10.65, 34.7], [-7.93, 8.63, 34.5], [-6.18, 10.07, 33.76], [-4.25, 6.79, 33.49], [-2.5, 8.21, 32.79], [-2.28, 10.5, 32.57], [-4.48, 10.77, 32.42], [-5.5, 8.33, 32.36], [-7.71, 8.59, 32.21], [-4.61, 5.13, 31.99], [-5.72, 12.29, 31.27], [-3.83, 8.99, 31.03], [-2.1, 10.42, 30.22], [-6.15, 8.42, 30.03], [-8.35, 8.65, 29.86], [-5.03, 10.53, 29.82], [-4.41, 5.04, 29.72], [-4.23, 7.29, 29.49], [-2.56, 8.68, 28.84], [-3.42, 11.27, 28.38], [-5.93, 8.24, 27.66], [-5.72, 10.56, 27.58], [-4.48, 4.56, 26.31], [-4.53, 12.45, 26.75], [-3.87, 7.12, 27.32], [-3.81, 9.4, 26.86], [-5.82, 5.89, 27.45], [-0.78, 6.92, 38.13], [-3.3, 3.9, 37.81], [-3.12, 6.19, 37.49], [1.79, 4.87, 37.46], [0.66, 2.72, 37.57], [-1.5, 2.68, 37.18], [-1.15, 4.96, 37.06], [0.58, 6.38, 36.23], [-0.4, 8.84, 36.03], [-2.96, 5.95, 35.28], [0.15, 2.5, 35.09], [-2.06, 2.79, 34.92], [1.25, 4.62, 34.87], [-0.97, 4.9, 34.7], [-0.75, 7.19, 34.5], [-3.31, 4.32, 33.76], [2.93, 5.35, 33.49], [0.37, 2.46, 32.79], [0.6, 4.75, 32.57], [-1.61, 5.02, 32.42], [1.68, 6.89, 32.36], [-0.52, 7.16, 32.21], [2.58, 3.69, 31.99], [-2.85, 6.56, 31.27], [-0.9, 3.29, 31.02], [0.86, 4.73, 30.26], [1.08, 7.02, 30.0], [-1.16, 7.26, 29.89], [-2.16, 4.82, 29.84], [2.87, 3.69, 29.69], [-1.22, 1.66, 29.52], [0.55, 3.1, 28.67], [-0.45, 5.53, 28.5], [1.29, 6.92, 27.65], [-2.71, 4.9, 27.57], [2.43, 3.56, 27.28], [-1.63, 7.16, 27.39], [-1.01, 1.45, 27.32], [-0.89, 3.77, 26.94], [1.01, 5.02, 26.49], [-10.84, 14.1, 38.13], [-9.05, 15.39, 37.81], [-0.25, 0.44, 37.49], [-8.26, 12.06, 37.46], [-9.39, 9.91, 37.57], [-7.25, 14.18, 37.18], [-11.2, 12.14, 37.06], [-9.48, 13.56, 36.23], [2.47, 3.09, 36.03], [-0.08, 0.21, 35.28], [-5.6, 13.99, 35.09], [-7.81, 14.29, 34.92], [-8.8, 11.8, 34.87], [-11.03, 12.08, 34.7], [-10.81, 14.37, 34.5], [-9.06, 15.81, 33.76], [-7.12, 12.53, 33.49], [-5.37, 13.96, 32.79], [-9.46, 11.93, 32.57], [-11.67, 12.2, 32.42], [-8.37, 14.07, 32.36], [-10.58, 14.34, 32.21], [-7.48, 10.88, 31.99], [0.06, 0.81, 31.27], [-6.66, 14.76, 31.03], [-9.21, 11.92, 30.3], [-8.96, 14.21, 30.05], [-11.18, 14.51, 29.89], [-7.82, 16.31, 29.81], [-7.24, 10.83, 29.73], [-6.98, 13.14, 29.47], [-9.5, 10.25, 28.82], [-10.39, 12.78, 28.49], [-8.66, 14.21, 27.68], [-8.32, 16.46, 27.58], [-7.9, 11.16, 27.48], [1.26, 1.34, 27.32], [-6.64, 13.06, 27.27], [-10.67, 11.03, 27.03], [-9.09, 12.56, 26.19]], "largest_force_eV_per_A": 0.041}, "notes_on_the_results": {"warnings": ["The Fermi level has reached r²SCAN's own conduction band, whose carriers hold it back, so the barriers are less sure. The edges are read just behind the relaxed atoms.", "A negative barrier's size isn't reliable, since the edges were corrected after the charge had settled, and the k-mesh misses the band's extremum. It means that there is little or no barrier, and that the other is about the gap.", "The joined cell has rearranged, moving an atom of O in Ba₂PbO₄ by 1.3 Å and an atom of Ni in NiSi by 1.5 Å, and another search could end elsewhere.", "The crystals have begun to react or mix, and the values include that. These atoms have lost at least half of their shortest bonds to their own crystal, and are bonded to the other: 3 O of Ba₂PbO₄ (from Pb to Si)."]}, "run_times": ["structure search with the learned potential PET-MAD and D3 (246 atoms): 660 s on 16 vCPUs (AMD EPYC).", "r²SCAN+rVV10 potentials and edges of a bulk crystal in our DFT code (7 atoms): 9 s on 16 vCPUs (Intel Xeon).", "HSE06 band edges of a bulk crystal in our DFT code (7 atoms): 12 s on 16 vCPUs (Intel Xeon).", "r²SCAN+rVV10 relaxation of a slab in our DFT code, 7 runs (120 to 246 atoms): 246 to 2,976 s each on 16 vCPUs (AMD EPYC).", "r²SCAN+rVV10 single point of a slab in our DFT code, 3 runs (246 atoms): 302 to 753 s each on 60 vCPUs (AMD EPYC, Intel Xeon).", "r²SCAN+rVV10 single point of a slab in our DFT code, 4 runs (120 to 126 atoms): 121 to 173 s each on 16 vCPUs (AMD EPYC)."]}